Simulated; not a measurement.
{"material": "Cmcm YGe₃(010) on R-3m CaCN₂(01-12)", "family": "metals on semiconductors and insulators", "design": {"substrate": "CaCN2", "film": "YGe3", "fit": 1}, "method": "One abrupt interface between two stoichiometric slabs in vacuum, at 0 K, with the film strained to the substrate. Indices are on the axes of each space group's standard setting. Each crystal was relaxed beforehand in r²SCAN+rVV10 in VASP. The learned potential PET-MAD ranked its faces and endings, and with D3 chose the arrangement, and but for magnetic metals and some other magnets set the film's thinning and inner displacements and each slab's far face, which DFT holds as they are. r²SCAN+rVV10 in our DFT code (PAW, 480 eV, dipole correction) relaxed up to 6 Å on each side of the interface, and the same atoms of each slab alone, for up to three pairs of endings. The values are those of the pair with the highest work of separation less the cost of its two cuts, which is the potential's. That pair's bare film is then compared, by its shape, with a table, made once beforehand, of the substrates that this library's calculations relaxed for the same cut of its face. Here the most like of them lies clearly above the lowest in a cell that tiles this one, of those with no more paired anions. So the film is also started from that lowest slab, strained to fit, and relaxed and run in the same way as the search's. It ends 0.46 J/m² lower, so the work of separation, the film's bare levels and the dipole are that film's. Band edges are those of the unstrained bulk crystals in HSE06, plus any spin–orbit shift, lined up by the atoms' potentials in each slab's middle, and followed to the interface along any field there.", "check_against_measurements": {"summary": "The barriers were compared with published measurements on 249 pairs, whatever face was measured and with a pair's two barriers related by its measured gap, and were 0.45 eV off for electrons and 0.53 for holes (root mean square), with the largest misses on wide gaps. Their differences between two substrates under one metal beat predicting none, though for electrons only narrowly without the gaps of over 5 eV, but those between two metals on one substrate didn't: they were 0.44 eV off against 0.38, though 70% of those measured at 0.2 eV or more had the right sign. The works were compared with those of 62 pairs, mostly from liquid drops on ceramics or glass and then raised by 28% (the median by which the solid metals' calculated surface energies exceed their liquids' measured surface tensions), and were 0.76 J/m² too high on average, most of all on nitrides, SiC and diamond, and their differences were worse than predicting none (1.04 against 0.54 J/m²). The dipole is unchecked. Where two metals' barriers were calculated to differ by 0.65 eV or more, the measured difference was typically a third of that, so a ranking of metals is the calculation's, and may not hold in real contacts. The 25 electron barriers that were calculated at 0.6 eV or less, with 1.5 eV or more for holes, were 0.5 eV too low on average. About a fifth of the library was added after this comparison: most of its magnets, ordered alloys and semimetals, every crystal of over 24 atoms, and those with Pr, Nd or a noble gas. Eleven electron barriers with those metals, seven of them Cr's, were then 0.77 eV off, or 0.43 without Cr on BN, which was 2.2 eV too low. Three more were stopped unfinished.", "properties": {"electron barrier": {"bar": "missed, with an error in a change of substrate of 0.63 eV, against a bar of 0.40 and 1.31 for predicting no change", "least_change_taken_as_resolved": "0.65 eV"}, "hole barrier": {"bar": "missed, with an error in a change of substrate of 0.80 eV, against a bar of 0.40 and 1.71 for predicting no change", "least_change_taken_as_resolved": "0.8 eV"}}, "failed": {"a barrier's change between two metals on one substrate": "an error of 0.44 eV, against a bar of 0.40 and 0.38 for predicting no change", "work of separation": "an error in a change of 1.04 J/m², against a bar of 0.45 and 0.54 for predicting no change"}}, "known_limit": "Against measurements of liquid metals on crystals with a gap, this method's works of separation did worse than predicting no change. They are those of ideal, clean faces, and can be many times the measured ones, above all on diamond, SiC and nitrides. Our DFT code often warns that a k-mesh, which is shifted off Γ, lacks the crystal's symmetry. For 107 bulk crystals with that warning, the HSE06 gaps were within 0.1 eV of VASP's. Its effect on the slabs is untested.", "warnings": ["Nothing tests how far the two crystals would react in time, or whether this interface could be grown. Other faces, endings or oxygen contents can give very different values."], "caution": "Some of these results are doubtful; see the notes after them.", "substrate": {"formula": "CaCN2", "space_group": "R-3m", "lattice_lengths_A": [3.667, 3.667, 14.834], "face": "(01-12)", "cells_in_the_ending": 1, "outer_planes_before_relaxing": "N, CaC at 0.5 Å, N at 1.0 Å, N at 2.9 Å", "on_the_relaxed_bare_face": "each element's outermost atom lies at a depth of 0.0 Å for N, 0.4 Å for C and 0.4 Å for Ca", "hse06_gap_eV": 4.85, "r2scan_rvv10_gap_without_spin_orbit_coupling_eV": 3.92, "spin_orbit_coupling_included": false, "bare_ionisation_energy_eV": 5.4, "bare_electron_affinity_eV": 0.55}, "film": {"formula": "YGe3", "space_group": "Cmcm", "lattice_lengths_A": [3.998, 21.045, 3.886], "face": "(010)", "cells_in_the_ending": 1, "outer_planes_before_relaxing": "Ge₂, Y at 2.3 Å", "on_the_relaxed_bare_face": "each element's outermost atom lies at a depth of 0.0 Å for Ge and 2.9 Å for Y", "note": "The lattice lengths are the unstrained crystal's, and the bare levels the strained film's.", "bare_work_function_eV": 4.84}, "fit": "4 cells of YGe₃(010) on 3 of CaCN₂(01-12), with [101] along [01-1-1], in 59.2 Å² and 148 atoms; the film is strained by −0.7% and −4.2% in the plane and +1.8% along its normal", "values": {"electron_barrier_eV": null, "hole_barrier_eV": null, "work_of_separation_J_per_m2": null, "shortest_distance_across_A": null, "interface_dipole_eV": null}, "standard_errors": {}, "definitions": {"electron_barrier_eV": "The substrate's conduction edge less the Fermi level.", "hole_barrier_eV": "The Fermi level less the substrate's valence edge.", "work_of_separation_J_per_m2": "The energy to part the interface into two relaxed slabs, with the film still strained.", "shortest_distance_across_A": "The shortest distance between an atom of the substrate and one of the film.", "interface_dipole_eV": "How far joining raises the film's levels against the substrate's, from where a common vacuum level puts them."}, "search": ["CaCN₂ ends, before relaxing and in one cell of its face, in N, CaC at 0.5 Å, N at 1.0 Å, N at 2.9 Å", "YGe₃ ends, before relaxing and in one cell of its face, in Ge₂, Y at 2.3 Å"], "other_endings": null, "bonding": null, "structure": {"cell_A": [[0.0, 5.379, 0.0], [-11.001, 0.0, 0.0], [0.0, 0.0, 53.76]], "symbols": "N Ca C N N Ca C N N Ca C N N Ca C N N Ca C N N Ca C N N Ca C N N Ca C N N Ca C N N Ca C N N Ca C N N Ca C N N Ca C N N Ca C N N Ca C N N Ca C N N Ca C N N Ca C N N Ca C N N Ca C N N Ca C N Ge Ge Y Ge Ge Y Ge Ge Ge Ge Y Ge Ge Y Ge Ge Ge Ge Y Ge Ge Y Ge Ge Ge Ge Y Ge Ge Y Ge Ge Ge Ge Y Ge Ge Y Ge Ge Ge Ge Y Ge Ge Y Ge Ge Ge Ge Y Ge Ge Y Ge Ge Ge Ge Y Ge Ge Y Ge Ge", "substrate_atoms": 84, "positions_from_the_learned_potential_A": [[-5.5, 1.68, 6.85], [-7.33, 3.15, 7.29], [-5.5, 0.52, 7.21], [-5.5, 4.72, 7.6], [-7.33, 2.97, 9.69], [-5.5, 4.52, 10.11], [-7.33, 1.83, 10.15], [-3.67, 0.7, 10.61], [-5.5, 4.2, 12.57], [-7.33, 0.38, 13.06], [-5.5, 3.07, 13.06], [-5.5, 1.94, 13.54], [-7.33, 0.07, 15.49], [-5.5, 1.63, 15.98], [-7.33, 4.32, 15.98], [-3.67, 3.19, 16.46], [-5.5, 1.32, 18.41], [-7.33, 2.88, 18.89], [-5.5, 0.19, 18.89], [-5.5, 4.44, 19.38], [-7.33, 2.6, 21.37], [-5.5, 4.21, 21.81], [-7.37, 1.48, 21.86], [-3.58, 0.35, 22.35], [-5.5, 3.95, 24.21], [-7.27, 0.04, 24.77], [-5.5, 2.75, 24.5], [-5.5, 1.57, 24.78], [-1.83, 1.68, 6.85], [-3.66, 3.15, 7.29], [-1.83, 0.52, 7.21], [-1.83, 4.72, 7.6], [-3.67, 2.97, 9.69], [-1.83, 4.52, 10.11], [-3.67, 1.83, 10.15], [-11.0, 0.7, 10.61], [-1.83, 4.2, 12.57], [-3.67, 0.38, 13.06], [-1.83, 3.07, 13.06], [-1.83, 1.94, 13.54], [-3.67, 0.07, 15.49], [-1.83, 1.63, 15.98], [-3.67, 4.32, 15.98], [-0.0, 3.19, 16.46], [-1.83, 1.32, 18.41], [-3.67, 2.88, 18.89], [-1.83, 0.19, 18.89], [-1.83, 4.44, 19.38], [-3.67, 2.6, 21.37], [-1.83, 4.16, 21.78], [-3.63, 1.48, 21.86], [-11.0, 0.34, 22.47], [-1.84, 3.73, 24.25], [-3.73, 0.03, 24.77], [-1.79, 2.67, 24.82], [-1.72, 1.57, 25.42], [-9.17, 1.68, 6.85], [-11.0, 3.15, 7.29], [-9.16, 0.52, 7.21], [-9.16, 4.72, 7.6], [-0.0, 2.97, 9.69], [-9.17, 4.52, 10.11], [-11.0, 1.83, 10.15], [-7.33, 0.7, 10.61], [-9.17, 4.2, 12.57], [0.0, 0.38, 13.06], [-9.17, 3.07, 13.06], [-9.17, 1.94, 13.54], [-11.0, 0.07, 15.49], [-9.17, 1.63, 15.98], [0.0, 4.32, 15.98], [-7.33, 3.19, 16.46], [-9.17, 1.32, 18.41], [0.0, 2.88, 18.89], [-9.17, 0.19, 18.89], [-9.17, 4.44, 19.38], [-0.0, 2.55, 21.39], [-9.17, 4.16, 21.78], [-11.0, 1.45, 21.93], [-7.42, 0.35, 22.35], [-9.16, 3.72, 24.25], [-11.0, 5.29, 24.86], [-9.21, 2.67, 24.84], [-9.28, 1.57, 25.43], [-6.86, 1.54, 46.91], [-9.61, 1.53, 46.9], [-8.24, 2.88, 44.42], [-8.24, 0.19, 43.4], [-9.62, 1.53, 41.84], [-6.87, 1.53, 40.8], [-8.25, 0.19, 38.52], [-8.24, 2.88, 38.49], [-8.24, 0.19, 36.04], [-8.25, 2.88, 36.02], [-9.62, 1.53, 33.74], [-6.87, 1.53, 32.7], [-8.27, 2.86, 31.13], [-5.5, 2.9, 30.15], [-6.79, 1.51, 27.87], [-9.28, 1.73, 27.44], [-1.36, 1.54, 46.91], [-4.11, 1.53, 46.9], [-2.74, 2.88, 44.42], [-2.74, 0.19, 43.4], [-4.12, 1.53, 41.84], [-1.37, 1.53, 40.8], [-2.75, 0.19, 38.52], [-2.74, 2.88, 38.49], [-2.74, 0.19, 36.04], [-2.75, 2.88, 36.02], [-4.12, 1.53, 33.74], [-1.37, 1.53, 32.7], [-2.73, 2.87, 31.13], [-0.0, 2.92, 30.03], [-1.72, 1.74, 27.43], [-4.2, 1.52, 27.86], [-9.61, 4.22, 46.91], [-1.36, 4.22, 46.9], [-10.99, 0.19, 44.42], [-10.99, 2.88, 43.4], [-1.37, 4.22, 41.84], [-9.62, 4.22, 40.8], [-11.0, 2.88, 38.52], [-10.99, 0.19, 38.49], [-10.99, 2.88, 36.04], [-11.0, 0.19, 36.02], [-1.37, 4.22, 33.74], [-9.62, 4.22, 32.7], [-11.0, 0.21, 31.11], [-8.23, 0.16, 30.16], [-9.64, 4.35, 27.79], [-1.34, 4.35, 27.77], [-4.11, 4.22, 46.91], [-6.86, 4.22, 46.9], [-5.49, 0.19, 44.42], [-5.49, 2.88, 43.4], [-6.87, 4.22, 41.84], [-4.12, 4.22, 40.8], [-5.5, 2.88, 38.52], [-5.49, 0.19, 38.49], [-5.49, 2.88, 36.04], [-5.5, 0.19, 36.02], [-6.87, 4.22, 33.74], [-4.12, 4.22, 32.7], [-5.49, 0.2, 31.15], [-2.75, 0.17, 30.15], [-4.13, 4.25, 27.76], [-6.86, 4.25, 27.74]], "relaxed_positions_A": [[-5.5, 1.68, 6.85], [-7.33, 3.15, 7.29], [-5.5, 0.52, 7.21], [-5.5, 4.72, 7.6], [-7.33, 2.97, 9.69], [-5.5, 4.52, 10.11], [-7.33, 1.83, 10.15], [-3.67, 0.7, 10.61], [-5.5, 4.2, 12.57], [-7.33, 0.38, 13.06], [-5.5, 3.07, 13.06], [-5.5, 1.94, 13.54], [-7.33, 0.07, 15.49], [-5.5, 1.63, 15.98], [-7.33, 4.32, 15.98], [-3.67, 3.19, 16.46], [-5.5, 1.32, 18.41], [-7.33, 2.88, 18.89], [-5.5, 0.19, 18.89], [-5.5, 4.44, 19.38], [-7.32, 2.6, 21.34], [-5.5, 4.21, 21.81], [-7.37, 1.47, 21.81], [-3.57, 0.34, 22.28], [-5.49, 3.98, 24.21], [-7.29, 0.07, 24.73], [-5.5, 2.77, 24.42], [-5.5, 1.57, 24.62], [-1.83, 1.68, 6.85], [-3.66, 3.15, 7.29], [-1.83, 0.52, 7.21], [-1.83, 4.72, 7.6], [-3.67, 2.97, 9.69], [-1.83, 4.52, 10.11], [-3.67, 1.83, 10.15], [-11.0, 0.7, 10.61], [-1.83, 4.2, 12.57], [-3.67, 0.38, 13.06], [-1.83, 3.07, 13.06], [-1.83, 1.94, 13.54], [-3.67, 0.07, 15.49], [-1.83, 1.63, 15.98], [-3.67, 4.32, 15.98], [0.0, 3.19, 16.46], [-1.83, 1.32, 18.41], [-3.67, 2.88, 18.89], [-1.83, 0.19, 18.89], [-1.83, 4.44, 19.38], [-3.68, 2.61, 21.33], [-1.83, 4.15, 21.79], [-3.62, 1.47, 21.81], [-11.0, 0.32, 22.42], [-1.85, 3.76, 24.2], [-3.7, 0.07, 24.73], [-1.78, 2.68, 24.75], [-1.71, 1.58, 25.32], [-9.17, 1.68, 6.85], [-11.0, 3.15, 7.29], [-9.16, 0.52, 7.21], [-9.16, 4.72, 7.6], [-0.0, 2.97, 9.69], [-9.17, 4.52, 10.11], [-11.0, 1.83, 10.15], [-7.33, 0.7, 10.61], [-9.17, 4.2, 12.57], [0.0, 0.38, 13.06], [-9.17, 3.07, 13.06], [-9.17, 1.94, 13.54], [-11.0, 0.07, 15.49], [-9.17, 1.63, 15.98], [0.0, 4.32, 15.98], [-7.33, 3.19, 16.46], [-9.17, 1.32, 18.41], [0.0, 2.88, 18.89], [-9.17, 0.19, 18.89], [-9.17, 4.44, 19.38], [0.0, 2.54, 21.35], [-9.17, 4.14, 21.79], [-11.0, 1.43, 21.89], [-7.43, 0.34, 22.28], [-9.15, 3.75, 24.21], [-11.0, 5.29, 24.86], [-9.22, 2.68, 24.76], [-9.29, 1.58, 25.34], [-6.86, 1.52, 46.91], [-9.61, 1.51, 46.9], [-8.25, 2.86, 44.42], [-8.25, 0.17, 43.4], [-9.62, 1.52, 41.83], [-6.87, 1.52, 40.79], [-8.25, 0.17, 38.52], [-8.24, 2.86, 38.49], [-8.25, 0.18, 36.04], [-8.25, 2.87, 36.02], [-9.62, 1.52, 33.74], [-6.87, 1.52, 32.7], [-8.27, 2.84, 31.13], [-5.5, 2.87, 30.05], [-6.83, 1.48, 27.82], [-9.32, 1.68, 27.39], [-1.36, 1.52, 46.91], [-4.11, 1.51, 46.9], [-2.74, 2.86, 44.42], [-2.75, 0.17, 43.4], [-4.12, 1.52, 41.83], [-1.37, 1.52, 40.79], [-2.75, 0.17, 38.52], [-2.74, 2.86, 38.49], [-2.75, 0.18, 36.04], [-2.75, 2.87, 36.02], [-4.12, 1.52, 33.74], [-1.37, 1.52, 32.7], [-2.73, 2.85, 31.14], [-0.02, 2.92, 29.94], [-1.71, 1.72, 27.38], [-4.18, 1.43, 27.77], [-9.61, 4.21, 46.91], [-1.36, 4.2, 46.9], [-11.0, 0.17, 44.42], [-11.0, 2.86, 43.4], [-1.37, 4.21, 41.83], [-9.62, 4.21, 40.79], [-11.0, 2.86, 38.52], [-10.99, 0.17, 38.49], [-11.0, 2.87, 36.04], [-11.0, 0.18, 36.02], [-1.37, 4.21, 33.74], [-9.62, 4.21, 32.7], [-10.99, 0.2, 31.12], [-8.23, 0.14, 30.12], [-9.6, 4.35, 27.74], [-1.4, 4.37, 27.71], [-4.11, 4.21, 46.91], [-6.86, 4.2, 46.9], [-5.5, 0.17, 44.42], [-5.5, 2.86, 43.4], [-6.87, 4.21, 41.83], [-4.12, 4.21, 40.79], [-5.5, 2.86, 38.52], [-5.49, 0.17, 38.49], [-5.5, 2.87, 36.04], [-5.5, 0.18, 36.02], [-6.87, 4.21, 33.74], [-4.12, 4.21, 32.7], [-5.49, 0.18, 31.15], [-2.74, 0.15, 30.12], [-3.99, 4.21, 27.67], [-7.0, 4.2, 27.63]], "largest_force_eV_per_A": 0.077}, "notes_on_the_results": {"warnings": ["Alone, the slab of YGe₃ has rearranged, moving an atom of Ge by 1.9 Å. Its bare levels are that slab's, and the work is measured against it.", "The joined cell is the search's own, and wasn't started again from the lower bare film, so it may not be the lowest. A lower one would have a higher work, and could have another line-up and dipole.", "The comparison with measurements had each search's own bare slabs and joined cell, so it doesn't test a work that is found this way."], "why_null": "Values of work_of_separation_J_per_m2, electron_barrier_eV, hole_barrier_eV, shortest_distance_across_A, interface_dipole_eV, other_endings and bonding that aren't known to be sound are left out."}, "run_times": ["structure search with the learned potential PET-MAD and D3 (148 atoms): 530 s on 16 vCPUs (AMD EPYC).", "r²SCAN+rVV10 potentials and edges of a bulk crystal in our DFT code (4 atoms): 5 s on 16 vCPUs (AMD EPYC).", "HSE06 band edges of a bulk crystal in our DFT code (4 atoms): 8 s on 16 vCPUs (Intel Xeon).", "r²SCAN+rVV10 relaxation of a slab in our DFT code, 4 runs (64 to 148 atoms): 40 to 1,205 s each on 16 vCPUs (AMD EPYC).", "r²SCAN+rVV10 single point of a slab in our DFT code, 2 runs (148 atoms): 155 to 329 s each on 60 vCPUs (AMD EPYC).", "r²SCAN+rVV10 single point of a slab in our DFT code, 2 runs (64 to 84 atoms): 68 to 87 s each on 16 vCPUs (AMD EPYC, Intel Xeon).", "r²SCAN+rVV10 relaxation of a slab in our DFT code, 4 runs (64 to 148 atoms): 220 to 3,789 s each on 16 vCPUs (AMD EPYC).", "r²SCAN+rVV10 single point of a slab in our DFT code, 2 runs (64 atoms): 257 to 429 s each on 16 vCPUs (AMD EPYC, Intel Xeon).", "r²SCAN+rVV10 single point of a slab in our DFT code (148 atoms): 492 s on 60 vCPUs (AMD EPYC).", "r²SCAN+rVV10 relaxation of the film that starts from the table's slab in our DFT code (64 atoms): 243 s on 16 vCPUs (Intel Xeon).", "r²SCAN+rVV10 single point of the film that starts from the table's slab in our DFT code (64 atoms): 230 s on 16 vCPUs (Intel Xeon).", "HSE06 band edges of CaCN₂, at listed points and over the zone, in our DFT code (4 atoms): 11 s on 16 vCPUs (Intel Xeon)."]}